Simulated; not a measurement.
{"property": "ideal tensile strength", "host": "Ni", "host_structure": "fcc", "load": "tension along [2 1 1]", "series": ["Ideal strengths of fcc Ni", "The ideal strength of fcc crystals in tension along [2 1 1]"], "definition": "The crystal is stretched along [2 1 1], which is z, with its atoms and the other five stresses relaxed. The x axis is along [0 1 -1]. The ideal strength is the first peak of the true stress against the engineering strain, along a path that keeps the cell's periodicity and the symmetry that the load leaves. It is an upper bound for a crystal with no defects, and real ones usually fail far below it.", "method": "PBEsol, r²SCAN and RPBE each relaxed the crystal and followed its own path, in VASP 6.6.1 (a patched build), in a cell of 1 atom with 27,000 k-points and Methfessel–Paxton smearing of 0.16 eV. All values are from plane waves to 600 eV and the PAW dataset Ni_sv_GW. Stresses were corrected for the basis's Pulay stress. An optimiser of ours relaxed whatever the load's symmetry leaves free, until what was left should change the stress by about 1% or 0.02 GPa, though a point, even the peak, can be some 6% high where the crystal is about to give way. The highest point was then nudged, within that symmetry, and relaxed again more tightly. A fall of under 2% or 0.12 GPa isn't counted as a peak. The peak is the highest calculated point, so its strain can be off by half a step, and its stress can be about 2% low. The runs had collinear spin, from a ferromagnetic start. PBEsol's path was tested near its highest stress, and further back if it was unstable there. The test took the phonons by finite displacements (Phonopy), at the 32 wavevectors of a supercell of 32 atoms with 250 k-points, and long waves in every direction from the elastic constants under that stress. It misses instabilities at other wavevectors, and any that has healed by that strain. Wavevectors are in the conventional cell's reciprocal vectors. There is no spin–orbit coupling, zero-point motion or temperature.", "known_errors": "On the cases calculated so far, the main method missed its check against published measurements, most of them taken from abstracts or at second hand: the limit in tension should be at least the strength of the best whiskers, nanowires and sheets, and was 2.4 times that at the median of 31 axes. But it was over 10% below in 5, mostly fcc metals along [1 1 0], whose measurements are themselves doubtful. Over all, the order was right in 84% of the pairs whose measurements differ by over 30%. In a sample of cases, a finer k-mesh with less smearing moved most peaks by under 1%, but several metals' by up to 7%. Where a curve pauses, the mesh can also decide whether that pause counts as the first peak, and so change the value severalfold. Single points in a second code, our DFT code, on the same structures gave most peak stresses within 2%, and all over 1 GPa within 6%. A metal's first slope is less certain than its peak. r²SCAN overstates ferromagnetic metals' moments, so PBEsol is the main method here.", "peak_stress_GPa": {"PBEsol": 26.2, "r2SCAN": 27.2, "RPBE": 21.4}, "agreement": "The methods span 5.8 GPa, or 23% of their mean size.", "strain_at_the_peak_percent": {"PBEsol": 20.0, "r2SCAN": 22.5, "RPBE": 20.0}, "how_the_path_ends": {"PBEsol, r2SCAN and RPBE": "The stress passes through a smooth peak."}, "earlier_instability": "In PBEsol the path becomes unstable at about 9.8% strain and 20.6 GPa, which is 79% of its highest stress, by a long elastic wave that runs along about (1, 0, 0) in x, y and z and moves the atoms along (0, -0.5, -0.9). Beyond that the crystal would leave this path. It may fail there, or turn into a less symmetric form that carries more, which wasn't followed.", "peak_stress_over_modulus_under_this_load_PBEsol": 0.088, "unstrained_crystal": {"space_group": "Fm-3m (225)", "conventional_cell_to_which_the_indices_refer": {"PBEsol": {"a_ang": 3.465}, "r2SCAN": {"a_ang": 3.476}, "RPBE": {"a_ang": 3.554}}, "modulus_under_this_load_from_the_elastic_constants_PBEsol_GPa": 298, "the_same_from_a_parabola_through_the_path's_first_three_points_PBEsol_GPa": 297, "structure_PBEsol": {"cell_ang": [[0.0, 2.001, 1.415], [-1.225, 0.0, 2.122], [1.225, 0.0, 2.122]], "atoms_ang": ["Ni 0.000 0.000 0.000"]}}, "path_PBEsol": {"columns": ["strain_percent", "stress_GPa", "energy_meV_per_atom", "volume_change_percent", "strain_along_x_percent", "strain_along_y_percent", "the_Ni–Ni_bond_that_stretches_most_ang", "moment_muB_per_cell"], "rows": ["0.0 | 0.02 | 0.0 | 0.0 | 0.0 | 0.0 | 2.45 | 0.62", "1.0 | 2.92 | 1.0 | 0.4 | -0.4 | -0.2 | 2.467 | 0.62", "2.5 | 6.94 | 5.9 | 1.1 | -0.8 | -0.5 | 2.492 | 0.62", "5.0 | 12.7 | 21.7 | 2.3 | -1.5 | -1.2 | 2.534 | 0.63", "7.5 | 17.3 | 45.6 | 3.4 | -1.9 | -1.9 | 2.578 | 0.63", "10.0 | 20.9 | 75.4 | 4.6 | -2.3 | -2.7 | 2.623 | 0.63", "12.5 | 23.6 | 109.7 | 5.7 | -2.7 | -3.4 | 2.668 | 0.63", "15.0 | 25.3 | 146.9 | 6.8 | -3.0 | -4.3 | 2.714 | 0.63", "17.5 | 26.1 | 185.5 | 7.7 | -3.3 | -5.2 | 2.761 | 0.62", "20.0 | 26.2 | 224.4 | 8.5 | -3.5 | -6.3 | 2.807 | 0.62", "22.5 | 25.6 | 262.3 | 9.2 | -3.8 | -7.4 | 2.854 | 0.61"]}, "tests_of_stability_PBEsol": {"columns": ["strain_percent", "lowest_phonon", "stiffness_of_the_softest_long_wave_GPa"], "rows": ["10.0 | 1.49 THz at q = (0, 0.5, -0.5) | -1.2", "12.5 | 1.49i THz at q = (0, 0.5, -0.5) | -15.2", "15.0 | 2.47i THz at q = (0, 0.5, -0.5) | -25.9"]}, "path_r2SCAN_strain_percent_and_stress_GPa": "0.0 0.01; 1.0 2.9; 2.5 6.85; 5.0 12.6; 7.5 17.3; 10.0 20.9; 12.5 23.5; 15.0 25.3; 17.5 26.6; 20.0 27.2; 22.5 27.2; 25.0 26.5", "path_RPBE_strain_percent_and_stress_GPa": "0.0 0.01; 1.0 2.33; 2.5 5.58; 5.0 10.3; 7.5 14.0; 10.0 16.9; 12.5 19.1; 15.0 20.5; 17.5 21.3; 20.0 21.4; 22.5 20.9", "at_the_highest_stress_PBEsol": {"space_group": "C2/m (12)", "stresses_xx_yy_zz_yz_xz_xy_GPa_tension_positive": [0.0, -0.01, 26.2, 0.0, 0.0, 0.0], "bonds_in_the_cell_with_their_lengths_unstrained_and_here_ang": ["2 Ni–Ni: 2.45 to 2.81", "2 Ni–Ni: 2.45 to 2.44", "1 Ni–Ni: 2.45 to 2.42", "1 Ni–Ni: 2.45 to 2.36"], "structure": {"cell_ang": [[0.0, 1.875, 1.533], [-1.182, 0.0, 2.546], [1.182, 0.0, 2.546]], "atoms_ang": ["Ni 0.000 0.000 0.000"]}}, "run_times": ["PBEsol relaxation of the crystal, in VASP (1 atoms): 154 s on 16 vCPUs (AMD EPYC).", "PBEsol relaxations along the path, in VASP, 4 runs (1 atoms): 1,515 to 5,425 s each on 16 vCPUs (AMD EPYC, Intel Xeon).", "PBEsol phonons and stiffness of the unstrained crystal, in VASP (32 atoms): 4,421 s on 32 vCPUs (AMD EPYC).", "PBEsol phonons and stiffness of the strained crystal, in VASP, 3 runs (32 atoms): 20,036 to 25,297 s each on 32 vCPUs (AMD EPYC).", "r²SCAN relaxation of the crystal, in VASP (1 atoms): 160 s on 16 vCPUs (AMD EPYC).", "r²SCAN relaxations along the path, in VASP, 13 runs (1 atoms): 1,219 to 3,635 s each on 16 vCPUs (AMD EPYC, Intel Xeon).", "RPBE relaxation of the crystal, in VASP (1 atoms): 72 s on 16 vCPUs (AMD EPYC).", "RPBE relaxations along the path, in VASP, 5 runs (1 atoms): 1,247 to 2,035 s each on 16 vCPUs (AMD EPYC, Intel Xeon)."]}